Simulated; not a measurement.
{"subject": "Diffusion of N as an interstitial along the coincidence interface of C54 TiSi2(001) with Ta-terminated WC-type TaN(0001)", "series": ["Interstitials diffusing along the coincidence interface of C54 TiSi2(001) with Ta-terminated WC-type TaN(0001), in which the moving element changes", "Diffusion of N as an interstitial along interfaces of TiSi2 (C54), in which the liner or cap changes"], "method": "Plane-wave PAW r²SCAN, at a cutoff of 510 eV, with no spin–orbit coupling, zero-point energy, tunnelling or entropy. The periodic cell has 259 sites and one defect, 12.6 Å from its images. Its size is fixed, as are the atoms at its second interface, 13.0 Å away through the TiSi2 and 11.2 Å on the other side. The perfect crystal's cell has 96 sites, and meshes that are about as dense. A learned potential proposed the defect's forms and the hops between them, some of several atoms at once, from 4.5 Å into the TiSi2, where heights are negative, to 1.0 Å beyond the interface. The guest wasn't tried on the sites of the TaN or inside that, where it may lie lower. An optimiser of ours then relaxed on r²SCAN's forces the forms that might be lowest, and the forms and saddles of the lowest routes, aiming at 0.03 eV/Å, on 4 k-points and with a Gaussian smearing of 0.25 eV. Those runs had no spin. For some lesser hop it found only a path that stays under the route's top, and no saddle. Hops in which atoms pass from site to site in a ring round the cell, or that take an antisite about half its width from the rest of the defect, were left out. Each relaxed hop was traced from end to end, in steps that move no atom by more than about 1 Å, so a short one may have no points but its ends and its top. No frequencies were calculated. Each energy is a single point on 19 k-points, with a search for lower electronic states, extrapolated from a smearing of 0.15 eV. There the program solves a few k-points and interpolates to the rest, and the search's trials take a coarser mesh. The other methods are such single points on r²SCAN's deciding structures, on 19 k-points, scaled to their own volume of TiSi2: PBEsol (480 eV, lengths × 0.996) and RPBE (480 eV, lengths × 1.0114). Lengths, charges and moments are r²SCAN's. A route is a chain of hops that carries N on without end, at least partly along the named direction, and its migration barrier is its highest point over that defect's lowest form. Each migration barrier counts from the lowest state in its own cell, so where the interface binds the mover it can have a higher one than the crystal and still carry more.", "known_errors": "In random cases without a gap, a second search, twice as hard and on another potential, changed the easiest direction's value by 0.03 eV on average (2% of the mean value), and by over 0.1 eV in 4 of 32, and the other direction's by 0.02 eV on average (1% of the mean value), and by over 0.1 eV in 3 of 32. In tests, mostly of metals' grain boundaries, a new search in a cell of about twice the area changed the easiest direction's value by 0.15 eV on average (8% of the mean value), and by over 0.1 eV in 7 of 12, and the other direction's by 0.13 eV on average (6% of the mean value), and by over 0.1 eV in 3 of 11. One ordered boundary or interface at 0 K isn't a real one, which is more disordered and has many routes.", "lab_check": "This sort missed its lab check, of activation energies along wires' interfaces. Differences between liners or caps were off by 0.39 eV, or 128% of their measured size. Real liners and caps are often amorphous, and ours are crystals.", "clean_interface": {"method": "r²SCAN", "surface_cells_of_wire_and_partner": [7, 19], "angle_between_their_shortest_lattice_vectors_deg": 4.2, "wire_strain_percent": 0, "partner_principal_strains_percent": [-1.2, -1.8], "wire_thickness_A": 13.0, "partner_thickness_A": 11.1, "wire_atoms_in_a_full_layer": 21, "wire_atoms_added_at_the_interface": 0, "wires_outer_layers": [{"atoms": 21, "spacing_from_the_partners_first_layer_A": 2.35}], "pairs_across_the_interface": {"Si-N": {"shortest_A": 3.7}, "Si-Ta": {"shortest_A": 2.55, "within_3.37_A": {"pairs_per_nm2": 26.2, "mean_A": 2.8}}, "Ti-N": {"shortest_A": 3.95}, "Ti-Ta": {"shortest_A": 2.62, "within_3.96_A": {"pairs_per_nm2": 21.8, "mean_A": 3.23}}}, "work_of_separation_J_m2": 4.22, "work_of_parting_one_layer_within_the_wire_J_m2": 2.88, "found_by": "learned potentials' searches over translations and the number of the wire's formula units, with the lowest forms relaxed in r²SCAN. The orientation and termination were chosen, and the interface was kept sharp."}, "doubts": ["Some of these results are doubtful; see the notes after them."], "in_the_perfect_crystal": [{"defect": "N as an interstitial", "searched": {"PET-MAD": {"starts": 41, "forms": 6, "paths": 241}, "r²SCAN": {"forms": 4, "paths": 4, "further_tops_looked_at": 47}}, "forms": [{"form": "A", "N": {"neighbours_A": {"Si": [1.74, 1.74], "Ti": [1.88]}, "next_atom_beyond_those_A": 2.3, "Voronoi_volume_A3": 9.1, "Bader_charge_e": -2.22}, "over_the_lowest_form_eV": {"r²SCAN": 0.0}}, {"form": "B", "N": {"neighbours_A": {"Si": [1.81, 1.84, 1.91], "Ti": [1.89]}, "next_atom_beyond_those_A": 2.32, "Voronoi_volume_A3": 8.7, "Bader_charge_e": -2.31}, "over_the_lowest_form_eV": {"r²SCAN": 0.62}}, {"form": "C", "N": {"neighbours_A": {"Si": [1.76, 1.84], "Ti": [1.87, 2.02]}, "next_atom_beyond_those_A": 2.55, "Voronoi_volume_A3": 9.0, "Bader_charge_e": -2.11}, "over_the_lowest_form_eV": {"r²SCAN": 0.73}}], "main_hops": [{"hop": 1, "between_forms": ["B", "C"], "atoms_that_move_A": [["N", 0.44]], "N_at_the_top": {"neighbours_A": {"Si": [1.76, 1.84], "Ti": [1.87, 2.02]}, "next_atom_beyond_those_A": 2.55, "Voronoi_volume_A3": 9.0, "Bader_charge_e": -2.11}, "top": "Its higher end, as no barrier was found between the two.", "top_over_its_two_ends_eV": {"r²SCAN": [0.11, 0.0]}, "top_over_the_lowest_form_eV": {"r²SCAN": 0.73}}, {"hop": 2, "between_forms": ["B", "B"], "atoms_that_move_A": [["N", 2.49]], "N_at_the_top": {"neighbours_A": {"Si": [1.69, 1.71]}, "next_atom_beyond_those_A": 2.15, "Voronoi_volume_A3": 9.5, "Bader_charge_e": -2.22}, "top_over_its_two_ends_eV": {"r²SCAN": [0.28, 0.28]}, "top_over_the_lowest_form_eV": {"r²SCAN": 0.91}}, {"hop": 3, "between_forms": ["B", "C"], "atoms_that_move_A": [["N", 1.72]], "N_at_the_top": {"neighbours_A": {"Si": [1.71, 1.96], "Ti": [1.84]}, "next_atom_beyond_those_A": 2.33, "Voronoi_volume_A3": 9.3, "Bader_charge_e": -2.02}, "top_over_its_two_ends_eV": {"r²SCAN": [0.31, 0.2]}, "top_over_the_lowest_form_eV": {"r²SCAN": 0.93}}], "lowest_route_in_any_direction": {"hops_in_a_repeat": 6, "repeat_A": 5.92, "highest_hop": 3, "migration_barrier_eV": {"r²SCAN": 0.93, "PBEsol": 0.81, "RPBE": 0.82}}}], "at_the_interface": [{"defect": "N as an interstitial", "searched": {"PET-MAD": {"starts": 224, "forms": 117, "paths": 439}, "r²SCAN": {"forms": 15, "paths": 9, "further_tops_looked_at": 9}}, "forms": [{"form": "A", "N": {"height_A": -0.06, "neighbours_A": {"Si": [1.9], "Ti": [1.95], "Ta": [2.06, 2.09, 2.12]}, "next_atom_beyond_those_A": 2.69, "Voronoi_volume_A3": 9.7, "Bader_charge_e": -1.88, "moment_muB": -0.0}, "over_the_lowest_form_eV": {"r²SCAN": 0.0}}, {"form": "B", "N": {"height_A": -0.03, "neighbours_A": {"Si": [1.85], "Ti": [2.04], "Ta": [2.06, 2.08, 2.11]}, "next_atom_beyond_those_A": 2.69, "Voronoi_volume_A3": 9.5, "Bader_charge_e": -1.91, "moment_muB": 0.0}, "over_the_lowest_form_eV": {"r²SCAN": 0.35}}, {"form": "C", "N": {"height_A": -0.07, "neighbours_A": {"Si": [1.82], "Ti": [2.05], "Ta": [2.08, 2.09, 2.18]}, "next_atom_beyond_those_A": 2.61, "Voronoi_volume_A3": 9.7, "Bader_charge_e": -1.95, "moment_muB": -0.0}, "over_the_lowest_form_eV": {"r²SCAN": 0.41}}, {"form": "D", "N": {"height_A": -0.05, "neighbours_A": {"Si": [1.78], "Ti": [2.06], "Ta": [2.08, 2.1, 2.12]}, "next_atom_beyond_those_A": 2.71, "Voronoi_volume_A3": 9.8, "Bader_charge_e": -1.97, "moment_muB": 0.0}, "over_the_lowest_form_eV": {"r²SCAN": 0.45}}, {"form": "E", "N": {"height_A": -0.08, "neighbours_A": {"Si": [1.74], "Ta": [2.03, 2.13, 2.23], "Ti": [2.37]}, "next_atom_beyond_those_A": 2.69, "Voronoi_volume_A3": 10.6, "Bader_charge_e": -1.95, "moment_muB": -0.0}, "atoms_between_sites": ["N", "Si"], "host_atoms_well_off_their_sites": 1, "over_the_lowest_form_eV": {"r²SCAN": 1.14}}, {"form": "F", "N": {"height_A": -0.06, "neighbours_A": {"Si": [1.84], "Ti": [1.98], "Ta": [2.11, 2.11, 2.18]}, "next_atom_beyond_those_A": 2.62, "Voronoi_volume_A3": 9.8, "Bader_charge_e": -2.01, "moment_muB": -0.0}, "over_the_lowest_form_eV": {"r²SCAN": 1.21}}, {"form": "G", "N": {"height_A": -0.06, "neighbours_A": {"Si": [1.74], "Ta": [1.97, 2.15, 2.23], "Ti": [2.26]}, "next_atom_beyond_those_A": 2.63, "Voronoi_volume_A3": 9.9, "Bader_charge_e": -1.97, "moment_muB": 0.0}, "over_the_lowest_form_eV": {"r²SCAN": 1.64}}, {"form": "H", "N": {"height_A": -1.06, "neighbours_A": {"Si": [1.75, 1.87], "Ti": [1.94], "Ta": [2.21]}, "next_atom_beyond_those_A": 2.52, "Voronoi_volume_A3": 9.6, "Bader_charge_e": -2.13, "moment_muB": 0.0}, "atoms_between_sites": ["N", "Si"], "over_the_lowest_form_eV": {"r²SCAN": 1.74}}], "main_hops": [{"hop": 1, "between_forms": ["F", "G"], "atoms_that_move_A": [["N", 1.47]], "N_at_the_top": {"height_A": -0.15, "neighbours_A": {"Si": [1.82], "Ta": [1.99, 2.15], "Ti": [2.04]}, "next_atom_beyond_those_A": 2.72, "Voronoi_volume_A3": 10.3, "Bader_charge_e": -1.87, "moment_muB": 0.0}, "top_over_its_two_ends_eV": {"r²SCAN": [0.86, 0.42]}, "top_over_the_lowest_form_eV": {"r²SCAN": 2.07}}, {"hop": 2, "between_forms": ["B", "H"], "atoms_that_move_A": [["N", 2.0]], "N_at_the_top": {"height_A": -0.88, "neighbours_A": {"Si": [1.89, 1.89], "Ti": [1.98]}, "next_atom_beyond_those_A": 2.26, "Voronoi_volume_A3": 10.8, "Bader_charge_e": -1.99, "moment_muB": -0.0}, "top_over_its_two_ends_eV": {"r²SCAN": [1.78, 0.39]}, "top_over_the_lowest_form_eV": {"r²SCAN": 2.13}}, {"hop": 3, "between_forms": ["D", "H"], "atoms_that_move_A": [["N", 1.78]], "N_at_the_top": {"height_A": -0.69, "neighbours_A": {"Si": [1.8, 1.87], "Ti": [1.94], "Ta": [2.07]}, "next_atom_beyond_those_A": 2.87, "Voronoi_volume_A3": 10.3, "Bader_charge_e": -2.05, "moment_muB": 0.0}, "top_over_its_two_ends_eV": {"r²SCAN": [1.68, 0.39]}, "top_over_the_lowest_form_eV": {"r²SCAN": 2.13}}, {"hop": 4, "between_forms": ["E", "C"], "atoms_that_move_A": [["N", 2.71]], "N_at_the_top": {"height_A": -0.29, "neighbours_A": {"Si": [1.78], "Ta": [1.98], "Ti": [2.04]}, "next_atom_beyond_those_A": 2.32, "Voronoi_volume_A3": 10.4, "Bader_charge_e": -1.88, "moment_muB": 0.0}, "top_over_its_two_ends_eV": {"r²SCAN": [1.18, 1.92]}, "top_over_the_lowest_form_eV": {"r²SCAN": 2.32}}], "lowest_route_along_[110]": {"hops_in_a_repeat": 10, "repeat_A": {"[110]": 2.31, "the normal to [110]": 12.4}, "highest_hop": 4, "migration_barrier_eV": {"r²SCAN": 2.32, "PBEsol": 2.2, "RPBE": 2.09}}, "lowest_route_along_the_normal_to_[110]": {"hops_in_a_repeat": 10, "repeat_A": {"[110]": 2.31, "the normal to [110]": 12.4}, "highest_hop": 4, "migration_barrier_eV": {"r²SCAN": 2.32, "PBEsol": 2.2, "RPBE": 2.09}}}], "result": {"in the perfect crystal": {"migration_barrier_eV": {"r²SCAN": 0.93, "PBEsol": 0.81, "RPBE": 0.82}}, "along [110]": {"migration_barrier_eV": {"r²SCAN": 2.32, "PBEsol": 2.2, "RPBE": 2.09}}, "along the normal to [110]": {"migration_barrier_eV": {"r²SCAN": 2.32, "PBEsol": 2.2, "RPBE": 2.09}}, "segregation_energy_eV_negative_if_bound": {"r²SCAN": -2.29, "PBEsol": -2.39, "RPBE": -2.18}, "easiest_top_over_the_lowest_state_in_the_perfect_crystal_eV": {"r²SCAN": 0.04, "PBEsol": -0.19, "RPBE": -0.08}, "easiest_direction_less_the_perfect_crystal_eV": {"r²SCAN": 1.39, "PBEsol": 1.39, "RPBE": 1.27}, "agreement": "The methods agree on the sign. In r²SCAN, PBEsol and RPBE the migration barrier is higher along the interface. They span 0.12 eV, or 9% of the largest.", "with_the_segregation_energy_counted": {"about": "That difference plus the segregation energy is the change in the activation energy of the flux that this defect carries, while it's dilute and in equilibrium with the perfect crystal. A strongly bound one soon fills its sites, and then gains less. Another defect may carry more.", "easiest_direction_less_the_perfect_crystal_eV": {"r²SCAN": -0.9, "PBEsol": -1.0, "RPBE": -0.9}, "agreement": "The methods agree on the sign. In r²SCAN, PBEsol and RPBE that flux has a lower activation energy along the interface. They span 0.10 eV, or 10% of the largest."}, "log10_rates": {"about": "The common logarithm of (kT/h) exp(−E/kT), per second, with that migration barrier as E. The prefactor is assumed, and entropies and correlation are left out, so it may be off by a few powers of ten. It's for a defect that is already there.", "at_100_C": {"easiest direction": {"r²SCAN": -18.4, "PBEsol": -16.8, "RPBE": -15.3, "spread": 3.1}, "perfect crystal": {"r²SCAN": 0.3, "PBEsol": 2.0, "RPBE": 1.8, "spread": 1.7}}, "at_400_C": {"easiest direction": {"r²SCAN": -4.2, "PBEsol": -3.3, "RPBE": -2.5, "spread": 1.7}, "perfect crystal": {"r²SCAN": 6.2, "PBEsol": 7.1, "RPBE": 7.0, "spread": 0.9}}}}, "structures": {"of": "N as an interstitial, at the interface, relaxed in r²SCAN", "cell_A": [[11.873, 4.1324, 0.0], [2.3153, 12.3972, 0.0], [0.4343, 0.3208, 24.1686]], "interface_at_z_A": 12.08, "symbols": "Ti Si Si Ti Si Si Ti Si Si Ti Si Si Ti Si Si Ti Si Si Ti Si Si N N N N N N N N N N N N N N N N N N N Ta Ta Ta Ta Ta Ta Ta Ta Ta Ta Ta Ta Ta Ta Ta Ta Ta Ta Ta Ti Si Si Ti Si Si Ti Si Si Ti Si Si Ti Si Si Ti Si Si Ti Si Si Ti Si Si Ti Si Si Ti Si Si Ti Si Si Ti Si Si Ti Si Si Ti Si Si Ti Si Si Ti Si Si Ti Si Si Ti Si Si Ti Si Si Ti Si Si Ti Si Si Ti Si Si Ti Si Si Ti Si Si Ti Si Si Ti Si Si Ti Si Si Ti Si Si Ti Si Si Ti Si Si Ti Si Si Ti Si Si Ti Si Si Ti Si Si Ti Si Si Ta Ta Ta Ta Ta Ta Ta Ta Ta Ta Ta Ta Ta Ta Ta Ta Ta Ta Ta N N N N N N N N N N N N N N N N N N N Ta Ta Ta Ta Ta Ta Ta Ta Ta Ta Ta Ta Ta Ta Ta Ta Ta Ta Ta N N N N N N N N N N N N N N N N N N N Ta Ta Ta Ta Ta Ta Ta Ta Ta Ta Ta Ta Ta Ta Ta Ta Ta Ta Ta N", "lowest_form_A": [[2.33, 12.21, 0.25], [2.21, 9.55, 0.19], [5.03, 10.94, 24.16], [2.36, 3.86, 0.28], [2.34, 1.17, 0.48], [4.65, 2.37, 0.06], [7.1, 4.07, 0.21], [9.69, 13.97, 24.17], [11.64, 14.68, 0.18], [4.45, 7.8, 0.21], [4.65, 5.15, 0.07], [6.91, 6.72, 0.06], [9.18, 8.05, 0.25], [9.68, 5.18, 0.04], [11.97, 6.69, 0.05], [6.93, 12.13, 0.25], [6.89, 9.52, 0.03], [9.19, 10.7, 0.47], [11.47, 12.01, 0.26], [11.53, 9.24, 0.04], [1.86, 6.78, 0.02], [4.45, 2.2, 20.54], [9.67, 14.34, 20.48], [6.08, 4.59, 20.5], [4.84, 7.21, 20.48], [8.96, 4.38, 20.5], [7.69, 6.99, 20.48], [6.47, 9.6, 20.47], [14.16, 16.54, 20.51], [10.56, 6.76, 20.51], [9.32, 9.38, 20.54], [8.06, 11.98, 20.53], [1.58, 2.39, 20.55], [12.2, 9.17, 20.5], [10.94, 11.77, 20.55], [3.2, 4.79, 20.52], [1.98, 7.4, 20.51], [12.56, 14.17, 20.53], [3.54, 9.81, 20.48], [5.16, 12.2, 20.52], [2.96, 1.46, 22.1], [8.16, 13.65, 21.95], [4.6, 3.89, 22.01], [3.4, 6.44, 21.97], [7.45, 3.58, 21.88], [6.2, 6.26, 21.99], [4.95, 8.91, 21.86], [12.64, 15.89, 22.02], [8.99, 6.06, 21.97], [7.8, 8.62, 21.98], [6.56, 11.26, 21.94], [11.89, 5.79, 21.98], [10.73, 8.45, 21.97], [9.44, 11.04, 22.1], [1.68, 4.06, 21.97], [12.37, 10.84, 21.98], [11.09, 13.46, 21.98], [2.1, 9.03, 22.01], [3.63, 11.43, 21.97], [12.88, 14.21, 2.37], [3.31, 8.68, 2.3], [3.44, 11.47, 2.37], [1.04, 1.84, 2.39], [5.78, 12.81, 2.43], [3.5, 3.18, 2.38], [8.15, 14.22, 2.31], [10.45, 12.82, 2.4], [8.27, 3.21, 2.3], [3.37, 5.94, 2.22], [5.76, 4.55, 2.29], [5.81, 7.35, 2.28], [8.2, 5.95, 2.21], [10.56, 4.53, 2.31], [10.58, 7.32, 2.26], [5.74, 10.07, 2.29], [8.07, 8.72, 2.36], [8.11, 11.5, 2.42], [10.53, 10.05, 2.39], [0.99, 4.57, 2.29], [12.87, 11.5, 2.32], [3.4, 10.06, 4.46], [3.46, 7.32, 4.43], [5.74, 8.67, 4.43], [3.45, 1.83, 4.52], [5.8, 11.44, 4.48], [8.11, 12.86, 4.5], [10.52, 14.25, 4.48], [10.55, 11.47, 4.48], [12.87, 12.83, 4.48], [5.8, 5.95, 4.44], [5.87, 3.24, 4.47], [8.15, 4.58, 4.43], [10.57, 5.95, 4.44], [12.92, 15.61, 4.48], [1.05, 0.42, 4.47], [8.15, 10.07, 4.49], [8.22, 7.32, 4.43], [10.51, 8.66, 4.48], [12.92, 10.08, 4.46], [1.1, 3.24, 4.49], [3.39, 4.58, 4.46], [2.23, 7.99, 6.58], [4.57, 6.62, 6.6], [4.64, 9.38, 6.57], [4.6, 12.17, 6.57], [6.96, 10.8, 6.58], [7.01, 13.58, 6.63], [9.35, 12.19, 6.59], [11.71, 10.77, 6.58], [11.75, 13.54, 6.58], [4.63, 3.9, 6.62], [6.98, 2.54, 6.63], [7.05, 5.28, 6.61], [9.39, 3.9, 6.6], [2.2, 10.76, 6.57], [11.8, 5.3, 6.56], [6.99, 8.02, 6.56], [9.33, 6.6, 6.58], [9.4, 9.41, 6.58], [11.74, 8.02, 6.61], [2.21, 2.53, 6.64], [2.29, 5.27, 6.62], [4.62, 8.02, 8.77], [4.68, 5.31, 8.76], [6.93, 6.66, 8.69], [6.99, 12.17, 8.76], [7.02, 9.47, 8.66], [9.32, 10.78, 8.65], [11.75, 12.16, 8.69], [11.78, 9.44, 8.71], [2.18, 6.63, 8.78], [7.06, 3.92, 8.84], [9.42, 13.58, 8.74], [11.72, 14.88, 8.74], [14.08, 16.3, 8.66], [2.29, 9.41, 8.67], [4.64, 10.74, 8.64], [9.4, 7.99, 8.69], [9.44, 5.26, 8.8], [11.74, 6.62, 8.75], [2.24, 3.89, 8.85], [2.36, 1.13, 8.7], [4.62, 2.5, 8.8], [3.38, 5.77, 10.85], [5.78, 4.7, 11.01], [5.75, 7.48, 11.04], [5.82, 10.09, 10.83], [8.12, 8.68, 10.67], [8.03, 11.86, 11.11], [10.49, 10.11, 10.73], [12.6, 8.75, 11.04], [12.96, 11.66, 10.91], [8.34, 14.48, 10.86], [10.49, 12.73, 10.83], [8.56, 3.17, 11.03], [13.07, 14.3, 10.8], [3.45, 8.63, 11.05], [3.5, 11.48, 10.58], [8.06, 6.06, 10.81], [10.87, 4.57, 11.03], [10.53, 7.02, 10.99], [1.2, 1.8, 10.8], [5.69, 12.68, 11.03], [3.48, 3.11, 11.0], [2.98, 1.51, 13.25], [8.14, 13.6, 13.35], [4.59, 3.87, 13.25], [3.31, 6.5, 13.38], [7.38, 3.67, 13.27], [6.17, 6.22, 13.25], [4.91, 8.86, 13.29], [12.6, 15.78, 13.26], [9.11, 6.02, 13.27], [7.76, 8.62, 13.24], [6.51, 11.26, 13.3], [11.94, 5.8, 13.28], [10.71, 8.42, 13.23], [9.43, 11.05, 13.26], [1.78, 4.05, 13.28], [12.34, 10.75, 13.23], [11.02, 13.49, 13.21], [2.01, 9.03, 13.26], [3.66, 11.47, 13.13], [4.46, 2.2, 14.76], [9.65, 14.37, 14.73], [6.06, 4.59, 14.75], [4.83, 7.19, 14.77], [8.94, 4.36, 14.74], [7.7, 6.97, 14.71], [6.42, 9.58, 14.73], [14.15, 16.53, 14.7], [10.58, 6.77, 14.74], [9.3, 9.36, 14.71], [8.05, 11.96, 14.76], [1.58, 2.39, 14.74], [12.22, 9.12, 14.73], [10.93, 11.76, 14.7], [3.21, 4.81, 14.77], [1.9, 7.41, 14.76], [12.54, 14.14, 14.72], [3.53, 9.81, 14.71], [5.14, 12.2, 14.71], [2.96, 1.46, 16.18], [8.16, 13.64, 16.19], [4.58, 3.85, 16.19], [3.31, 6.47, 16.19], [7.46, 3.64, 16.17], [6.2, 6.25, 16.17], [4.93, 8.86, 16.17], [12.65, 15.82, 16.16], [9.08, 6.03, 16.16], [7.81, 8.64, 16.16], [6.54, 11.25, 16.17], [11.96, 5.81, 16.17], [10.7, 8.42, 16.16], [9.43, 11.03, 16.17], [1.7, 4.07, 16.18], [12.3, 10.81, 16.17], [11.04, 13.42, 16.16], [2.04, 9.08, 16.17], [3.66, 11.47, 16.15], [4.46, 2.19, 17.64], [9.66, 14.36, 17.62], [6.08, 4.58, 17.62], [4.82, 7.2, 17.62], [8.96, 4.36, 17.61], [7.7, 6.98, 17.62], [6.44, 9.59, 17.61], [14.16, 16.54, 17.61], [10.58, 6.76, 17.62], [9.32, 9.37, 17.62], [8.05, 11.97, 17.63], [1.58, 2.4, 17.63], [12.19, 9.15, 17.62], [10.93, 11.76, 17.62], [3.2, 4.8, 17.63], [1.93, 7.41, 17.62], [12.54, 14.15, 17.62], [3.55, 9.81, 17.61], [5.16, 12.2, 17.62], [2.96, 1.46, 19.1], [8.16, 13.64, 19.08], [4.58, 3.85, 19.08], [3.32, 6.46, 19.08], [7.46, 3.64, 19.06], [6.2, 6.25, 19.06], [4.94, 8.87, 19.05], [12.66, 15.82, 19.07], [9.08, 6.04, 19.07], [7.82, 8.65, 19.06], [6.55, 11.26, 19.07], [11.95, 5.82, 19.08], [10.7, 8.43, 19.08], [9.44, 11.04, 19.1], [1.7, 4.07, 19.08], [12.32, 10.82, 19.08], [11.05, 13.42, 19.07], [2.06, 9.08, 19.07], [3.66, 11.48, 19.06], [9.24, 9.37, 12.03]], "top_of_the_easiest_route_A": [[2.33, 12.21, 0.25], [2.21, 9.55, 0.19], [5.03, 10.94, 24.16], [2.36, 3.86, 0.28], [2.34, 1.17, 0.48], [4.65, 2.37, 0.06], [7.1, 4.07, 0.21], [9.69, 13.97, 24.17], [11.64, 14.68, 0.18], [4.45, 7.8, 0.21], [4.65, 5.15, 0.07], [6.91, 6.72, 0.06], [9.18, 8.05, 0.25], [9.68, 5.18, 0.04], [11.97, 6.69, 0.05], [6.93, 12.13, 0.25], [6.89, 9.52, 0.03], [9.19, 10.7, 0.47], [11.47, 12.01, 0.26], [11.53, 9.24, 0.04], [1.86, 6.78, 0.02], [4.45, 2.2, 20.54], [9.67, 14.34, 20.48], [6.08, 4.59, 20.5], [4.84, 7.21, 20.48], [8.96, 4.38, 20.5], [7.69, 6.99, 20.48], [6.47, 9.6, 20.47], [14.16, 16.54, 20.51], [10.56, 6.76, 20.51], [9.32, 9.38, 20.54], [8.06, 11.98, 20.53], [1.58, 2.39, 20.55], [12.2, 9.17, 20.5], [10.94, 11.77, 20.55], [3.2, 4.79, 20.52], [1.98, 7.4, 20.51], [12.56, 14.17, 20.53], [3.54, 9.81, 20.48], [5.16, 12.2, 20.52], [2.96, 1.46, 22.1], [8.16, 13.65, 21.95], [4.6, 3.89, 22.01], [3.4, 6.44, 21.97], [7.45, 3.58, 21.88], [6.2, 6.26, 21.99], [4.95, 8.91, 21.86], [12.64, 15.89, 22.02], [8.99, 6.06, 21.97], [7.8, 8.62, 21.98], [6.56, 11.26, 21.94], [11.89, 5.79, 21.98], [10.73, 8.45, 21.97], [9.44, 11.04, 22.1], [1.68, 4.06, 21.97], [12.37, 10.84, 21.98], [11.09, 13.46, 21.98], [2.1, 9.03, 22.01], [3.63, 11.43, 21.97], [12.87, 14.18, 2.36], [3.3, 8.65, 2.29], [3.43, 11.44, 2.37], [1.03, 1.82, 2.39], [5.76, 12.78, 2.42], [3.49, 3.15, 2.38], [8.13, 14.19, 2.31], [10.44, 12.79, 2.41], [8.25, 3.18, 2.3], [3.36, 5.91, 2.22], [5.75, 4.51, 2.28], [5.8, 7.32, 2.28], [8.19, 5.92, 2.2], [10.54, 4.5, 2.3], [10.57, 7.3, 2.26], [5.73, 10.04, 2.28], [8.06, 8.69, 2.36], [8.1, 11.46, 2.42], [10.51, 10.02, 2.39], [0.98, 4.55, 2.29], [12.86, 11.47, 2.32], [3.39, 10.02, 4.45], [3.44, 7.28, 4.42], [5.73, 8.63, 4.42], [3.44, 1.79, 4.52], [5.79, 11.4, 4.47], [8.1, 12.82, 4.5], [10.51, 14.21, 4.48], [10.54, 11.43, 4.49], [12.86, 12.79, 4.47], [5.79, 5.91, 4.43], [5.86, 3.19, 4.47], [8.14, 4.54, 4.42], [10.56, 5.91, 4.42], [12.91, 15.57, 4.46], [1.04, 0.39, 4.46], [8.14, 10.03, 4.49], [8.21, 7.29, 4.41], [10.5, 8.62, 4.48], [12.9, 10.04, 4.46], [1.09, 3.21, 4.5], [3.38, 4.54, 4.45], [2.22, 7.93, 6.57], [4.55, 6.55, 6.59], [4.62, 9.3, 6.54], [4.59, 12.11, 6.56], [6.94, 10.73, 6.59], [7.0, 13.51, 6.63], [9.33, 12.12, 6.6], [11.69, 10.71, 6.59], [11.73, 13.48, 6.58], [4.61, 3.84, 6.61], [6.96, 2.47, 6.63], [7.02, 5.22, 6.59], [9.37, 3.83, 6.56], [2.18, 10.7, 6.55], [11.77, 5.24, 6.55], [6.97, 7.96, 6.54], [9.31, 6.54, 6.55], [9.38, 9.35, 6.59], [11.72, 7.96, 6.63], [2.19, 2.47, 6.63], [2.26, 5.21, 6.62], [4.61, 7.95, 8.76], [4.68, 5.23, 8.75], [6.92, 6.61, 8.68], [7.0, 12.1, 8.78], [7.0, 9.35, 8.65], [9.29, 10.7, 8.68], [11.73, 12.09, 8.7], [11.72, 9.39, 8.74], [2.18, 6.57, 8.76], [7.06, 3.85, 8.85], [9.41, 13.49, 8.77], [11.73, 14.83, 8.72], [14.1, 16.24, 8.65], [2.29, 9.35, 8.66], [4.67, 10.65, 8.59], [9.4, 7.92, 8.69], [9.43, 5.2, 8.66], [11.73, 6.53, 8.76], [2.22, 3.84, 8.85], [2.36, 1.07, 8.69], [4.6, 2.45, 8.78], [3.42, 5.74, 10.84], [5.83, 4.6, 11.01], [5.75, 7.42, 11.01], [5.81, 10.02, 10.81], [8.12, 8.57, 10.64], [8.09, 11.53, 11.08], [10.36, 9.96, 10.81], [12.71, 9.01, 11.07], [13.02, 11.6, 10.89], [8.22, 14.32, 10.85], [10.49, 12.58, 10.89], [8.38, 2.82, 10.99], [13.04, 14.21, 10.79], [3.46, 8.58, 11.06], [3.6, 11.36, 10.54], [8.14, 5.89, 10.78], [11.09, 4.34, 10.98], [10.77, 7.32, 10.93], [1.24, 1.73, 10.8], [5.82, 12.66, 11.03], [3.46, 3.1, 11.0], [2.98, 1.5, 13.23], [8.14, 13.6, 13.37], [4.58, 3.87, 13.24], [3.31, 6.51, 13.37], [7.35, 3.64, 13.26], [6.19, 6.23, 13.25], [4.94, 8.87, 13.29], [12.58, 15.82, 13.24], [9.08, 6.11, 13.4], [7.81, 8.66, 13.16], [6.53, 11.26, 13.3], [11.89, 5.85, 13.24], [10.74, 8.48, 13.27], [9.48, 11.09, 13.26], [1.78, 4.05, 13.28], [12.34, 10.79, 13.25], [11.03, 13.51, 13.23], [2.02, 9.04, 13.26], [3.63, 11.49, 13.11], [4.46, 2.2, 14.75], [9.65, 14.39, 14.75], [6.06, 4.6, 14.75], [4.84, 7.2, 14.76], [8.93, 4.39, 14.74], [7.67, 7.01, 14.75], [6.43, 9.6, 14.72], [14.14, 16.55, 14.69], [10.57, 6.8, 14.78], [9.32, 9.39, 14.71], [8.05, 11.96, 14.77], [1.56, 2.4, 14.72], [12.23, 9.15, 14.74], [10.94, 11.78, 14.72], [3.21, 4.82, 14.76], [1.92, 7.43, 14.77], [12.54, 14.16, 14.72], [3.54, 9.83, 14.7], [5.14, 12.21, 14.7], [2.96, 1.47, 16.17], [8.16, 13.65, 16.19], [4.57, 3.86, 16.18], [3.32, 6.48, 16.19], [7.46, 3.65, 16.17], [6.19, 6.27, 16.18], [4.93, 8.88, 16.16], [12.65, 15.83, 16.16], [9.07, 6.05, 16.2], [7.82, 8.66, 16.16], [6.54, 11.26, 16.17], [11.95, 5.82, 16.17], [10.7, 8.44, 16.18], [9.43, 11.04, 16.18], [1.7, 4.08, 16.18], [12.31, 10.83, 16.18], [11.04, 13.44, 16.17], [2.05, 9.09, 16.17], [3.66, 11.48, 16.14], [4.46, 2.19, 17.64], [9.66, 14.37, 17.62], [6.08, 4.59, 17.62], [4.82, 7.2, 17.62], [8.96, 4.37, 17.62], [7.69, 6.99, 17.63], [6.44, 9.6, 17.61], [14.16, 16.55, 17.61], [10.58, 6.77, 17.63], [9.32, 9.38, 17.63], [8.05, 11.98, 17.63], [1.58, 2.41, 17.63], [12.2, 9.16, 17.63], [10.93, 11.77, 17.63], [3.2, 4.8, 17.63], [1.94, 7.42, 17.63], [12.55, 14.16, 17.62], [3.55, 9.82, 17.61], [5.16, 12.21, 17.62], [2.96, 1.47, 19.1], [8.16, 13.64, 19.08], [4.58, 3.86, 19.08], [3.32, 6.47, 19.08], [7.46, 3.64, 19.06], [6.2, 6.26, 19.07], [4.94, 8.87, 19.05], [12.66, 15.82, 19.07], [9.08, 6.04, 19.07], [7.82, 8.66, 19.06], [6.55, 11.26, 19.07], [11.95, 5.82, 19.08], [10.7, 8.44, 19.08], [9.44, 11.04, 19.1], [1.7, 4.08, 19.08], [12.32, 10.82, 19.08], [11.05, 13.43, 19.08], [2.06, 9.09, 19.07], [3.66, 11.48, 19.06], [9.75, 5.17, 11.8]]}, "notes_on_the_results": {"doubts": ["For N as an interstitial, at the interface: in r²SCAN, the cell without the defect is magnetic, which may be an artefact.", "For N as an interstitial, at the interface: the final single point at its lowest form is magnetic, which lowers it by 0.06 eV in r²SCAN, and it wasn't relaxed in that state.", "For N as an interstitial, at the interface: the final single point at its highest point along [110] is magnetic, which lowers it by 0.06 eV in r²SCAN, and it wasn't relaxed in that state.", "For N as an interstitial, at the interface: the final single point at its highest point along the normal to [110] is magnetic, which lowers it by 0.06 eV in r²SCAN, and it wasn't relaxed in that state."]}, "run_times": ["search for forms and paths on the learned potential PET-MAD (260 atoms): 13,981 s on 16 vCPUs (Intel Xeon).", "r²SCAN relaxations of forms, paths and saddles in the DFT code, 12 runs (260 atoms): 45 to 271 s each on one H100.", "force constants on the learned potential PET-MAD, from which DFT's optimiser starts, 11 runs (260 atoms): 74 to 370 s each on 8 vCPUs (AMD EPYC, Intel Xeon).", "search for forms and paths on the learned potential PET-MAD, 18 runs (97 to 260 atoms): 2 to 2,145 s each on 8 vCPUs (AMD EPYC, Intel Xeon).", "r²SCAN single point, with a search for lower electronic states, in the DFT code, 12 runs (260 atoms): 179 to 258 s each on one H100.", "PBEsol stresses of the perfect crystal, for its lattice, in the DFT code (6 atoms): 76 s on 16 vCPUs (AMD EPYC).", "PBEsol single point, with a search for lower electronic states, in the DFT code, 2 runs (260 atoms): 54 to 61 s each on one H100.", "RPBE stresses of the perfect crystal, for its lattice, in the DFT code (6 atoms): 59 s on 16 vCPUs (AMD EPYC).", "RPBE single point, with a search for lower electronic states, in the DFT code, 2 runs (260 atoms): 73 to 76 s each on one H100.", "r²SCAN single point, with a search for lower electronic states, in the DFT code (259 atoms): 185 s on one H200.", "PBEsol single point, with a search for lower electronic states, in the DFT code (259 atoms): 52 s on one H200.", "RPBE single point, with a search for lower electronic states, in the DFT code (259 atoms): 74 s on one H200.", "r²SCAN relaxations of forms, paths and saddles in the DFT code, 20 runs (97 atoms): 70 to 2,055 s each on 8 vCPUs (AMD EPYC, Intel Xeon).", "r²SCAN single point, with a search for lower electronic states, in the DFT code, 7 runs (96 to 97 atoms): 402 to 1,442 s each on 8 vCPUs (AMD EPYC, Intel Xeon).", "PBEsol single point, with a search for lower electronic states, in the DFT code, 4 runs (96 to 97 atoms): 216 to 330 s each on 8 vCPUs (AMD EPYC, AMD EPYC 9755, Intel Xeon).", "RPBE single point, with a search for lower electronic states, in the DFT code, 4 runs (96 to 97 atoms): 206 to 350 s each on 8 vCPUs (AMD EPYC, Intel Xeon)."]}